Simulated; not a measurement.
{"formula": "Cm2SnS5", "space_group": "Pbam", "property": "effective masses", "method": {"name": "r²SCAN without spin–orbit coupling or phonons, as the bare bands' conductivity masses, averaged over each edge's carriers at 300 K", "program": "The DFT code and BoltzTraP2 26.3.1", "known_error": "We have no test on magnets or on f bands, whose masses depend strongly on the functional."}, "notes": ["A carrier's mass is the harmonic mean over directions.", "The distance to the next band is the least at one k-point, among the states within 0.1 eV of the edge.", "The moments are held in their order, which a real crystal may have lost at 300 K. Another order, even of nearly the same energy, can halve or double a heavy mass.", "In reality an actinide's 5f bands are much changed by spin–orbit coupling and by correlation, which are left out, so the figures for any edge that is made of them are only a rough guide.", "Coordinates of k are in the reciprocal axes of the conventional cell.", "The remaining notes are on the crystal's structure and ground state.", "Nearly all the compounds of Cm from which the hull is built are copies of like elements' compounds, so a missing competing phase is likelier than usual.", "r²SCAN can choose the wrong magnetic order, or give one to a crystal that really has none."], "caution": "Some of these results are doubtful; see the notes after them.", "structure": {"cell": {"a": 7.839, "b": 11.404, "c": 3.869}, "sites": [["Cm", "4g", 0.0365, 0.3271, 0], ["Sn", "2b", 0, 0, 0.5], ["S", "2d", 0, 0.5, 0.5], ["S", "4g", 0.1723, 0.0904, 0], ["S", "4h", 0.1698, 0.8055, 0.5]], "relaxed_in": "r²SCAN", "starting_structure": "a guess, made by putting other elements into another crystal's structure, with its cell estimated from like compounds, by learned potentials and a fit to DFT's volumes"}, "values": {"electron_mass_mₑ": 0.24, "electron_masses_by_direction_mₑ": {"along c": 0.19, "along b": 0.21, "along a": 0.4}, "electron_density_of_states_mass_mₑ": 0.23, "effective_density_of_conduction_states_at_300_K_per_cm3": 2.7e+18, "conduction_bottom_at": "Γ", "distance_to_the_next_conduction_band_of_its_spin_eV": 1.14, "hole_mass_mₑ": 1.0, "hole_masses_by_direction_mₑ": {"along a": 0.65, "along c": 1.3, "along b": 1.8}, "hole_density_of_states_mass_mₑ": 1.6, "effective_density_of_valence_states_at_300_K_per_cm3": 5.2e+19, "valence_top_at": "near k = (0, 0, 0.11)", "distance_to_the_next_valence_band_of_its_spin_eV": 0.13}, "ground_state": {"method": "r²SCAN", "program": "dft", "energy_above_hull_meV_per_atom": 0, "magnetic_order": "antiferromagnetic"}, "notes_on_the_results": {"notes": ["The gap of these bands, 0.36 eV, is well under HSE06's, 0.79, so a light band's mass is probably too light.", "The remaining notes are on the crystal's structure and ground state.", "In r²SCAN, a gap as narrow as this crystal's is often half the real one, or less."]}, "run_times": {"this_property": ["r²SCAN single point with band energies, 6 runs (16 atoms, 120 k-points, spin-polarised): from 76 s (bands at 40 k-points) to 4.7 min (bands at 320 k-points) on 16 vCPUs (Intel Xeon), summing to 17 min.", "BoltzTraP2, band interpolation and Boltzmann transport (16 atoms, 6 bands, 542 irreducible k-points): 9 s on 4 vCPUs (AMD EPYC).", "Together these used 4.5 vCPU-hours."]}}